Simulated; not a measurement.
{"material": "RuSi", "structure_type": "CsCl type", "space_group": "Pm-3m (221)", "method": "Plane-wave PAW DFT, on a perfect, fully ordered crystal. r²SCAN, PBEsol and RPBE each relaxed it at 0 K within its space group, and searched its primitive cell for a lower electronic or magnetic state. Each keeps its own lattice. The main method is r²SCAN, whose lattice and moments any further method takes, with no such search. Spin–orbit coupling is left out unless it's named. The values are thermal means at 295 K over the interpolated bands' Fermi surface, of both spins. ρλ is the resistivity times the mean free path if every state has the same path, and at equal specularity and reflection a lower one usually means that walls and grain boundaries cost less. Its mean is that of the mean conductivity. The ballistic conductance is per area of the named plane. Sheets are counted in the double-zone scheme where the space group sticks bands together. These values have no lab check of their own.", "conventional_cell_by_method": {"r²SCAN": {"a_A": 2.9137}, "PBEsol": {"a_A": 2.9101}, "RPBE": {"a_A": 2.9496}}, "primitive_cell_in_r²SCAN": {"vectors_A": [[2.9137, 0.0, 0.0], [0.0, 2.9137, 0.0], [0.0, 0.0, 2.9137]], "fractional_sites": [["Si", 0.5, 0.5, 0.5], ["Ru", 0.0, 0.0, 0.0]]}, "by_method": {"r²SCAN": {"rho_lambda_1e-16_ohm_m2": 17.6, "ballistic_conductance_1e15_S_m2": {"(001)": 0.427, "(110)": 0.424, "(111)": 0.429, "mean over all planes": 0.426}, "area_of_both_spins_per_A2": 17.4, "mean_speed_1e5_m_s": 12.0, "states_per_eV_and_atom": 0.115}, "PBEsol": {"rho_lambda_1e-16_ohm_m2": 16.6, "ballistic_conductance_1e15_S_m2": {"(001)": 0.452, "(110)": 0.449, "(111)": 0.453, "mean over all planes": 0.45}, "area_of_both_spins_per_A2": 18.4, "mean_speed_1e5_m_s": 11.4, "states_per_eV_and_atom": 0.128}, "RPBE": {"rho_lambda_1e-16_ohm_m2": 16.9, "ballistic_conductance_1e15_S_m2": {"(001)": 0.446, "(110)": 0.443, "(111)": 0.448, "mean over all planes": 0.445}, "area_of_both_spins_per_A2": 18.1, "mean_speed_1e5_m_s": 11.1, "states_per_eV_and_atom": 0.135}, "r²SCAN with spin–orbit coupling": {"rho_lambda_1e-16_ohm_m2": 18.3, "ballistic_conductance_1e15_S_m2": {"(001)": 0.417, "(110)": 0.408, "(111)": 0.412, "mean over all planes": 0.411}, "area_of_both_spins_per_A2": 16.7, "mean_speed_1e5_m_s": 11.6, "states_per_eV_and_atom": 0.115}, "LAK": {"rho_lambda_1e-16_ohm_m2": 17.3, "ballistic_conductance_1e15_S_m2": {"(001)": 0.433, "(110)": 0.431, "(111)": 0.436, "mean over all planes": 0.433}, "area_of_both_spins_per_A2": 17.6, "mean_speed_1e5_m_s": 12.1, "states_per_eV_and_atom": 0.115}, "TASK": {"rho_lambda_1e-16_ohm_m2": 19.8, "ballistic_conductance_1e15_S_m2": {"(001)": 0.382, "(110)": 0.377, "(111)": 0.379, "mean over all planes": 0.378}, "area_of_both_spins_per_A2": 15.4, "mean_speed_1e5_m_s": 12.2, "states_per_eV_and_atom": 0.103}, "HSE06": {"rho_lambda_1e-16_ohm_m2": 17.2, "ballistic_conductance_1e15_S_m2": {"(001)": 0.436, "(110)": 0.437, "(111)": 0.441, "mean over all planes": 0.437}, "area_of_both_spins_per_A2": 17.8, "mean_speed_1e5_m_s": 13.1, "states_per_eV_and_atom": 0.108}}, "mean_rho_lambda": {"range_across_methods_as_percent_of_their_mean": 18.0, "over_copper's_in_the_same_functional": {"r²SCAN": 2.68, "PBEsol": 2.55, "RPBE": 2.44, "r²SCAN with spin–orbit coupling": 2.77, "LAK": 2.63, "TASK": 3.02, "HSE06": 2.61}}, "sheets_in_r²SCAN_at_0_K_with_at_least_1_percent_of_the_area": [{"copies": 1, "form": "closed, around electrons", "percent_of_the_area": 71.0, "mean_speed_1e5_m_s": 12.6}, {"copies": 1, "form": "closed, around holes", "percent_of_the_area": 23.0, "mean_speed_1e5_m_s": 10.3}, {"copies": 1, "form": "closed, around holes", "percent_of_the_area": 5.4, "mean_speed_1e5_m_s": 9.99}], "percent_of_the_projected_states_within_0.1_eV_of_the_Fermi_level_in_r²SCAN": {"Si s": 21, "Si p": 22, "Si d": 1, "Ru s": 2, "Ru p": 9, "Ru d": 45}, "run_times": ["r²SCAN relaxation of the crystal, with a search for lower electronic states, in the DFT code (2 atoms): 16 s on 16 vCPUs (AMD EPYC).", "PBEsol relaxation of the crystal, with a search for lower electronic states, in the DFT code (2 atoms): 14 s on 32 vCPUs (Intel Xeon).", "RPBE relaxation of the crystal, with a search for lower electronic states, in the DFT code (2 atoms): 17 s on 32 vCPUs (AMD EPYC).", "r²SCAN Fermi surface, in the DFT code (2 atoms): 10 s on 16 vCPUs (AMD EPYC).", "PBEsol Fermi surface, in the DFT code (2 atoms): 6 s on 16 vCPUs (AMD EPYC).", "RPBE Fermi surface, in the DFT code (2 atoms): 5 s on 16 vCPUs (AMD EPYC).", "r²SCAN with spin–orbit coupling Fermi surface, in the DFT code (2 atoms): 11 s on 16 vCPUs (AMD EPYC).", "LAK Fermi surface, in the DFT code (2 atoms): 7 s on 16 vCPUs (AMD EPYC).", "TASK Fermi surface, in the DFT code (2 atoms): 9 s on 16 vCPUs (AMD EPYC).", "HSE06 Fermi surface, in the DFT code (2 atoms): 8 s on 16 vCPUs (AMD EPYC)."]}